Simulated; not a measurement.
{"property": "nucleation of a metal on a surface: a small cluster, flat against heaped", "metal": "Sb", "atoms": 5, "substrate": "monolayer 1T-PtSe₂", "series": ["Sb clusters on monolayer 1T-PtSe₂, by the number of atoms", "Clusters of 5 atoms on monolayer 1T-PtSe₂, by the metal", "Clusters of 5 Sb atoms, by the substrate"], "slab": "It's one free-standing layer. Its cell has 48 atoms.", "method": "Plane-wave PAW DFT in our DFT code, with a dipole correction, a 2×2 k-mesh and 0.03 eV of Gaussian smearing, from which the energies are extrapolated to none. r²SCAN+rVV10 (cutoff 570 eV) chose the structures. PBEsol (420 eV) and rev-vdW-DF2 (420 eV) relaxed those again wherever they give a value, with no wider search. Each of these has its own lattice constant. In our DFT code each final energy had a search for lower electronic states with collinear spins, which doesn't try every magnetic order. There is no spin–orbit, zero-point or thermal term, and no vibrations were calculated. The free atom is in each method's lowest state, which needn't be the real atom's.", "search": "The learned potentials PET-MAD-S v1.6.0 and PET-OMat-S v1.0.0 (with D3) and a third one relaxed 506 random, grown and altered starts, and any that split or came within 4.3 Å of its periodic image was dropped. r²SCAN+rVV10 at 450 eV on a 1×1 k-mesh shifted off Γ began to relax 17 of their low structures, and went on with 8, of which 4 had the full settings. A potential also chose some of the relaxations' steps, but every structure here ends on DFT's own forces (at most 0.06 eV/Å, or 0.08 in the other relaxed methods).", "definitions": "A cluster is heaped if an atom sits on top of others, or stands over 1.2 Å above one and clearly further from the slab, so an upright one counts. Any other is called flat, and can be tilted, puckered or even three-dimensional. Either may be a saddle. One under which a bond of the slab has parted counts apart, as reacted. Reactions, alloying and defects weren't searched for. But for their difference, the energies are of the lower of flat and heaped, and a positive binding is a gain.", "known_errors": "This method missed our own marks against measurements. In r²SCAN+rVV10, dimers' binding on metals had a median error of 47% (0.09 eV; always guessing the measured median gives 34%), too strong in 6 of 14, with the right sign in 10 of 11 changes over 0.1 eV. Lone atoms' binding, nearly all on metals, had a median error of 26% (0.53 eV; always guessing the measured median gives 15%), too strong in 21 of 26, with the right sign in 48 of 62 changes over 0.1 eV. Whether the flat cluster of six is the lower gave the observed wetting in 50 of 59 pairs, and wrongly said 'wets' in 9 and 'does not wet' in 0, while guessing that metals alone are wetted gets 50. No nitride, silica or passivated face was among these. A search of twice the effort from another seed, on 25 random pairs of this sort, ended over 0.1 eV lower for 8 of 129 structures and as much higher for 1 (by at most 1.2 eV, or 11% of that one's binding against free atoms). It found 6 forms that the first hadn't, and missed 3. With a denser mesh (and a metal one layer thicker) or a wider sheet, the binding per atom of 12 clusters of four against free atoms moved by at most 0.09 eV (2%). Heaped less flat moved by at most 0.11 eV (10% of its mean size), but for one case whose new search missed the lowest heap, by 2.0 eV.", "doubts": ["Some of these results are doubtful; see the notes after them."], "note": "Its flat form's atoms differ in height by 1.1 Å, so that form isn't a level layer.", "energies_eV": {"heaped less flat, for the whole cluster (positive if flat is lower)": {"r²SCAN+rVV10": -1.01, "PBEsol": -0.9, "rev-vdW-DF2": -0.8}, "binding per atom, against lone adatoms": {"r²SCAN+rVV10": 1.7, "PBEsol": 1.73, "rev-vdW-DF2": 1.67}, "binding of the last atom, against a lone adatom": {"r²SCAN+rVV10": 1.35, "PBEsol": 1.44, "rev-vdW-DF2": 1.36}, "binding per atom, against free atoms": {"r²SCAN+rVV10": 2.33, "PBEsol": 2.64, "rev-vdW-DF2": 2.49}, "binding against two clusters, of 3 and 2 atoms": {"r²SCAN+rVV10": 2.19, "PBEsol": 1.99, "rev-vdW-DF2": 1.85}}, "agreement_on_the_sign": {"heaped less flat, for the whole cluster (positive if flat is lower)": "all 3 methods agree", "binding per atom, against lone adatoms": "all 3 methods agree"}, "structures_in_r²SCAN+rVV10": {"surface_cell_ang": [[14.74, 0.0], [7.37, 12.76]], "flat": {"shape": "planar", "raised_atoms": 0, "distances_between_neighbours_ang": [2.72, 2.72, 2.72, 2.72, 2.83], "each_atom's_nearest_in_the_slab_ang": ["Se 2.99", "Se 3.34", "Se 3.31", "Se 4.29", "Se 3.20"], "heights_over_the_clean_slab's_highest_atom_but_H_ang": [2.69, 3.14, 3.16, 3.85, 2.79], "largest_move_of_a_slab_atom_but_H_ang": 0.05, "bader_charge_e": 0.25, "atoms'_Hirshfeld_moments_muB": [0.3, -0.2, -0.2, 0.3, 0.3], "moment_of_the_cell_muB": 1.0, "highest_filled_and_lowest_empty_level_on_the_mesh_from_the_vacuum_eV": [-5.11, -4.92], "binding_within_the_cluster_lifted_off_and_frozen_eV": 9.45, "binding_of_that_frozen_cluster_to_the_slab_eV": 1.18, "distance_to_its_periodic_image_ang": 10.3, "atoms_from_its_middle_ang": ["Sb 0.94 -2.09 -0.43", "Sb -1.70 -1.60 0.02", "Sb 0.39 2.29 0.03", "Sb -1.92 1.01 0.72", "Sb 2.30 0.39 -0.34"], "nearest_slab_atoms_ang": ["Se 1.21 -0.78 -3.11", "Se -0.60 2.45 -3.12", "Se -2.48 -0.80 -3.13"]}, "heaped": {"shape": "three-dimensional", "raised_atoms": 1, "distances_between_neighbours_ang": [2.83, 2.86, 2.86, 2.87, 2.87, 2.88, 2.88], "each_atom's_nearest_in_the_slab_ang": ["Se 5.56", "Se 3.76", "Se 2.76", "Se 3.89", "Se 3.89"], "heights_over_the_clean_slab's_highest_atom_but_H_ang": [5.54, 3.19, 2.45, 3.45, 3.45], "largest_move_of_a_slab_atom_but_H_ang": 0.13, "bader_charge_e": 0.4, "atoms'_Hirshfeld_moments_muB": [0.0, 0.0, 0.3, 0.0, 0.0], "moment_of_the_cell_muB": 1.0, "highest_filled_and_lowest_empty_level_on_the_mesh_from_the_vacuum_eV": [-4.53, -4.28], "binding_within_the_cluster_lifted_off_and_frozen_eV": 10.56, "binding_of_that_frozen_cluster_to_the_slab_eV": 1.07, "distance_to_its_periodic_image_ang": 10.9, "atoms_from_its_middle_ang": ["Sb 0.00 0.39 1.93", "Sb 0.01 1.97 -0.42", "Sb -0.01 -2.05 -1.17", "Sb -1.90 -0.15 -0.17", "Sb 1.90 -0.16 -0.17"], "nearest_slab_atoms_ang": ["Se -0.01 -0.64 -3.54"]}}, "lone_adatom": {"binding_against_the_free_atom_eV": {"r²SCAN+rVV10": 0.62, "PBEsol": 0.91, "rev-vdW-DF2": 0.83}, "in_r²SCAN+rVV10": {"each_atom's_nearest_in_the_slab_ang": ["Se 2.93, Se 2.94, Se 2.96"], "heights_over_the_clean_slab's_highest_atom_but_H_ang": [2.13], "largest_move_of_a_slab_atom_but_H_ang": 0.08, "bader_charge_e": 0.33, "atoms'_Hirshfeld_moments_muB": [1.6], "moment_of_the_cell_muB": 3.0, "highest_filled_and_lowest_empty_level_on_the_mesh_from_the_vacuum_eV": [-5.09, -4.76]}}, "free_atom's_unpaired_electrons": {"r²SCAN+rVV10": 3.0, "PBEsol": 3.0, "rev-vdW-DF2": 3.0, "HSE06+D3(BJ)": 3.0, "r²SCAN+rVV10 in VASP": 3.0}, "clean_slab_in_r²SCAN+rVV10": {"band_edges_from_the_vacuum_on_a_3x3_mesh_through_Gamma_eV": [-5.95, -4.36]}, "other_runs": "Those of the lone adatom, the clean slab and the other references are in this pair's record of two atoms, and each smaller cluster's in its own.", "notes_on_the_results": {"doubts": ["The lone adatom is only metastable. A separate search found one that stretches or opens a bond of the surface, and is more strongly bound by 0.61 eV in PBEsol (40% of its binding), 0.52 eV in rev-vdW-DF2 (39% of its binding) and 0.44 eV in r²SCAN+rVV10 (42% of its binding)."]}, "run_times": ["relaxations with a learned potential, and not DFT, 5 runs (53 atoms): 1 to 30 s each on one shared H100.", "search for a cluster's structures on the learned potential PET-MAD-S v1.6.0 (53 atoms): 174 s on 8 vCPUs (Intel Xeon).", "search for a cluster's structures on the learned potential PET-OMat-S v1.0.0 (53 atoms): 192 s on 8 vCPUs (Intel Xeon).", "r²SCAN+rVV10 points of a first look at a cluster, in our DFT code, 7 runs (53 atoms): 11 to 16 s each on one H100.", "r²SCAN+rVV10 points of a first look at a cluster (first steps chosen on PET-MAD-S v1.6.0, corrected to them), in our DFT code, 6 runs (53 atoms): 19 to 26 s each on one H100.", "r²SCAN+rVV10 points of a first look at a cluster (first steps chosen on PET-OMat-S v1.0.0, corrected to them), in our DFT code, 4 runs (53 atoms): 17 to 18 s each on one H100.", "r²SCAN+rVV10 points that relax a cluster (first steps chosen on PET-MAD-S v1.6.0, corrected to them), in our DFT code, 3 runs (53 atoms): 16 to 27 s each on one H100.", "r²SCAN+rVV10 points that relax a cluster (first steps chosen on PET-OMat-S v1.0.0, corrected to them), in our DFT code (53 atoms): 15 s on one H100.", "r²SCAN+rVV10 points that relax a cluster, in our DFT code, 4 runs (53 atoms): 12 to 32 s each on one H100.", "r²SCAN+rVV10 points that relax a cluster, with the search for lower states (first steps chosen on PET-MAD-S v1.6.0, corrected to them), in our DFT code, 2 runs (53 atoms): 65 to 75 s each on one H100.", "r²SCAN+rVV10 points that relax a cluster, with the search for lower states, in our DFT code, 2 runs (53 atoms): 36 s each on one H100.", "PBEsol points that relax a cluster, with the search for lower states (first steps chosen on PET-MAD-S v1.6.0, corrected to them), in our DFT code (53 atoms): 32 s on one H100.", "rev-vdW-DF2 points that relax a cluster, with the search for lower states (first steps chosen on PET-MAD-S v1.6.0, corrected to them), in our DFT code (53 atoms): 36 s on one H100.", "r²SCAN+rVV10 single points of a cluster lifted off its slab, with the search for lower states, in our DFT code, 2 runs (5 atoms): 10 to 15 s each on one H100.", "PBEsol points that relax a cluster, with the search for lower states, in our DFT code (53 atoms): 21 s on one H100.", "rev-vdW-DF2 points that relax a cluster, with the search for lower states, in our DFT code (53 atoms): 26 s on one H100."]}